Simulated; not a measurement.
{"property": "cleavage", "host": "C", "host_structure": "diamond-cubic", "plane": "(3 1 1)", "series": ["The cleavage of diamond-cubic C", "The cleavage of diamond-cubic crystals on (3 1 1)"], "definition": "The work of separation is the energy to part the crystal at a cut, per unit area, and so is the sum of the two new faces' energies. The rigid one moves the two sides apart with no atom relaxed, and the traction is its slope with the opening. The cut is the one with the lowest relaxed work that was found in the plane's own cell, and the lowest work also counts any wider cell that was searched. Griffith's toughness is the stress intensity at which a sharp mode-I crack on this plane releases the lowest work, by anisotropic elasticity in plane strain. It is given as a range over the directions of the crack's front. It leaves out lattice trapping and plastic flow, so a ductile metal's real toughness is far higher. The z axis is the plane's normal, so a slab's upper face is (3 1 1).", "method": "r²SCAN in VASP 6.6.1 (a patched build), on 34 atoms that are 18.2 Å thick, in a cell of 2.52 × 4.36 Å at 73°, with about 12.5 Å of vacuum once they're apart. The learned potential PET-MAD ranked 3 cuts of the plane's own cell, and searched the lowest for other forms, in 66 relaxations from shakes and bursts of heat. It searched 2 doubled cells likewise, for reconstructions and stepped cuts, in 1850 more. r²SCAN then relaxed the starts that are listed, and every value and structure here is DFT's. No atom was added or removed, and a reconstruction of a longer period would be missed. Proposed forms in which a layer peels off, or a whole dense plane of a clean face slides onto other sites, were left out, since in a metastable crystal they begin another phase. The slab's middle, with 10 of its atoms, was held as in the crystal. The rest was relaxed on 45 k-points, and the energy is on 125 k-points, with Gaussian smearing of 0.1 eV and, where its faces differ, a dipole correction. A relaxation had that only if the slab has a gap and its two vacuum levels differ by over 1 eV. The closed cell has the same points in the plane, and its cut was opened by lengthening its third vector, with fewer points along that as it opens. All values are from plane waves to 600 eV and the PAW dataset C_GW_new. Stresses were corrected for the basis's Pulay stress. Moments, parallel on each face, were tried on the atoms that lose bonds, in the rigid cut and in any low slab with a gap under 0.6 eV. A magnetic state is given if it's over 4 meV lower, so where moments are just setting in, a traction can be too high by a few per cent of the peak. PBEsol and r²SCAN+rVV10 repeated the key energies, and the traction at r²SCAN's peak, as single points on its structures, strained to their own lattices, but for r²SCAN+rVV10, which is on r²SCAN's. HSE06 repeated the relaxed work on the unstrained structures and 20 k-points, with r²SCAN's change to the finer mesh added. The other functionals had the starting moments of r²SCAN's magnetic states, and tried no others. Bader's charges are from critic2. Neighbours are listed out to 1.88 Å, or to 1.22 times the nearest one's distance if that is more, and gaps are those on the k-mesh. There is no spin–orbit coupling, zero-point motion or temperature.", "known_errors": "On the cases calculated so far, the main method missed its check against published measurements, most of them taken from abstracts or at second hand: Griffith's toughness was off by 31% (0.18 MPa√m) at the median of 37 measured planes of brittle crystals, and too low in 25, and the order was right in 92% of the pairs whose measurements differ by over 30%. The plane of lowest toughness was one that is seen to cleave most readily in 36 of 47 crystals. In a sample of planes, a finer k-mesh or a thicker slab moved the work by under 1%, but by 3% where a face reconstructs deeply. Single points in a second code, our DFT code, on the same structures gave most works within 2%, and all within about 4%. With dispersion a slab still attracts its images: twice the vacuum raised such functionals' works by up to 0.013 J/m², which is 3% of a layered crystal's. A harder search of the wider cells was then added wherever a wider form competes, except in metallic elements, but such a plane may have a still lower one. The traction is that of the cut of the lowest rigid work, and on the learned potential another cut's peak is over 10% lower in 4% of planes.", "doubts": ["Some of these results are doubtful; see the notes after them."], "rigid_work_of_separation_J_per_m2": {"r2SCAN": 15.69, "PBEsol": 15.79, "r2SCAN+rVV10": 16.38}, "relaxed_work_of_separation_J_per_m2": {"r2SCAN": 12.81, "PBEsol": 12.81, "r2SCAN+rVV10": 13.52, "HSE06": 13.78}, "relaxed_work_of_separation_in_a_wider_cell_J_per_m2": {"r2SCAN": 9.42, "PBEsol": 9.42, "r2SCAN+rVV10": 10.16, "HSE06": 9.74}, "agreement_on_the_lowest_work": "The methods span 0.74 J/m², or 8% of their mean size.", "peak_traction_GPa": {"r2SCAN": 189.1, "PBEsol": 184.1, "r2SCAN+rVV10": 190.0}, "agreement_on_the_traction": "The methods span 5.9 GPa, or 3% of their mean size.", "opening_at_the_peak_r2SCAN_ang": 0.55, "Griffith_toughness_r2SCAN_MPa_sqrt_m": [3.32, 3.35], "stiffness_along_the_normal_r2SCAN_GPa": 1174, "cut": {"bonds_broken_in_the_cell": "3 C–C of 1.54 Å", "outermost_atoms": "1 C on both faces", "gap_between_its_atomic_planes_ang": 0.8, "bonds_broken_per_nm2": 28.6, "rigid_work_per_broken_bond_r2SCAN_eV": 3.43}, "perfect_crystal_r2SCAN": {"space_group": "Fd-3m (227)", "conventional_cell_to_which_the_indices_refer": {"a_ang": 3.558}, "gap_eV": 4.36, "atoms": [{"element": "C", "neighbours_ang": "4 C at 1.541", "bader_charge_e": 0.0}]}, "rigid_opening_r2SCAN": {"columns": ["opening_ang", "energy_J_per_m2", "traction_GPa", "gap_eV", "largest_moment_muB"], "rows": ["0 | 0.0 | -0.03 | 4.38 | –", "0.15 | 0.768 | 95.6 | 4.05 | –", "0.3 | 2.672 | 153.1 | 3.04 | –", "0.45 | 5.214 | 182.0 | 1.58 | –", "0.55 | 7.075 | 189.1 | 0.58 | –", "0.6 | 8.023 | 187.8 | 0.1 | –", "0.8 | 11.099 | 127.4 | 0.0 | –", "1.05 | 13.696 | 83.7 | 0.0 | –", "1.4 | 15.329 | 20.9 | 0.0 | 0.37", "1.9 | 15.689 | 0.11 | 0.0 | 0.38", "2.6 | 15.659 | 0.32 | 0.0 | 0.37", "3.6 | 15.688 | 0.37 | 0.0 | 0.37", "apart | 15.69 | – | 0.0 | 0.37"]}, "starts_on_the_coarser_mesh_r2SCAN": [{"start": "the rigid cut", "work_J_per_m2": 12.81, "ended": "as the one given"}, {"start": "the rigid cut", "cut": {"bonds_broken_in_the_cell": "3 C–C of 1.54 Å", "outermost_atoms": "1 C on both faces", "gap_between_its_atomic_planes_ang": 0.27}, "work_J_per_m2": 14.65}, {"start": "a trial of moments", "cut": {"bonds_broken_in_the_cell": "3 C–C of 1.54 Å", "outermost_atoms": "1 C on both faces", "gap_between_its_atomic_planes_ang": 0.27}, "work_J_per_m2": 13.41}, {"start": "a shake of the best", "work_J_per_m2": 12.81}, {"start": "the potential's lowest", "cells": 2, "work_J_per_m2": 9.42, "ended": "as the one given"}, {"start": "the potential's lowest", "cells": 2, "cut": "another, which is stepped", "work_J_per_m2": 11.14}, {"start": "a trial of moments", "cells": 2, "cut": "another, which is stepped", "work_J_per_m2": 11.08}, {"start": "a shake of the best", "cells": 2, "work_J_per_m2": 9.42}], "relaxed_slab_r2SCAN": {"slab_gap_eV": 0.0, "work_function_eV": 5.8, "outermost_atoms_of_either_face": [{"element": "C", "depth_ang": 0.0, "moved_outwards_ang": -0.11, "moved_sideways_ang": 0.11, "neighbours_ang": "1 C at 1.341, 1 C at 1.481", "bader_charge_e": 0.0}, {"element": "C", "depth_ang": 0.3, "moved_outwards_ang": -0.14, "moved_sideways_ang": 0.1, "neighbours_ang": "1 C at 1.341, 2 C at 1.490", "bader_charge_e": -0.13}, {"element": "C", "depth_ang": 0.91, "moved_outwards_ang": 0.06, "moved_sideways_ang": 0.04, "neighbours_ang": "2 C at 1.490, 1 C at 1.506, 1 C at 1.620", "bader_charge_e": 0.04}, {"element": "C", "depth_ang": 1.2, "moved_outwards_ang": 0.03, "moved_sideways_ang": 0.0, "neighbours_ang": "1 C at 1.481, 1 C at 1.506, 2 C at 1.555", "bader_charge_e": 0.08}, {"element": "C", "depth_ang": 2.03, "moved_outwards_ang": 0.01, "moved_sideways_ang": 0.0, "neighbours_ang": "2 C at 1.540, 2 C at 1.555", "bader_charge_e": 0.0}], "structure": {"cell_ang": [[2.516, 0.0, 0.0], [1.258, 4.173, 0.0], [0.0, 0.0, 29.9]], "atoms_ang": ["C 1.258 -2.009 6.360", "C 0.000 0.858 6.662", "C 2.516 -3.836 7.266", "C 1.258 -1.140 7.560", "C 3.774 -5.693 8.391", "C 2.516 -3.031 8.671", "C 5.032 -7.589 9.465", "C 3.774 -4.934 9.735", "C 6.290 -9.485 10.540", "C 5.032 -6.829 10.811", "C 7.549 -11.381 11.615", "C 6.290 -8.726 11.882", "C 8.807 -13.277 12.687", "C 7.549 -10.621 12.956", "C 10.065 -15.173 13.760", "C 8.807 -12.518 14.029", "C 11.323 -17.070 14.833", "C 10.065 -14.415 15.101", "C 12.581 -18.967 15.906", "C 11.323 -16.311 16.174", "C 13.839 -20.863 16.979", "C 12.581 -18.208 17.247", "C 15.097 -22.759 18.053", "C 13.839 -20.104 18.320", "C 16.355 -24.656 19.124", "C 15.097 -21.999 19.395", "C 17.613 -26.551 20.200", "C 16.355 -23.895 20.469", "C 18.871 -28.454 21.264", "C 17.613 -25.791 21.544", "C 20.130 -30.344 22.374", "C 18.871 -27.649 22.669", "C 21.388 -32.342 23.273", "C 20.130 -29.476 23.575"]}}, "slab_in_the_wider_cell_r2SCAN": {"cell": "4.36 × 5.03 Å at 107°", "sort": "a reconstruction of the same cut", "slab_gap_eV": 1.98, "ionisation_energy_of_the_highest_filled_level_which_may_be_a_surface_state_eV": 6.21, "outermost_atoms_of_either_face": [{"element": "C", "depth_ang": 0.0, "neighbours_ang": "1 C at 1.363, 1 C at 1.506, 1 C at 1.527", "bader_charge_e": 0.04}, {"element": "C", "depth_ang": 0.0, "neighbours_ang": "1 C at 1.366, 2 C at 1.524", "bader_charge_e": 0.04}, {"element": "C", "depth_ang": 0.22, "neighbours_ang": "1 C at 1.366, 1 C at 1.473, 1 C at 1.510", "bader_charge_e": -0.12}, {"element": "C", "depth_ang": 0.22, "neighbours_ang": "1 C at 1.363, 1 C at 1.470, 1 C at 1.514", "bader_charge_e": -0.11}, {"element": "C", "depth_ang": 0.8, "neighbours_ang": "1 C at 1.454, 2 C at 1.472, 1 C at 1.717", "bader_charge_e": 0.03}], "structure": {"cell_ang": [[1.258, 4.173, 0.0], [-5.032, 0.0, 0.0], [0.0, 0.0, 29.9]], "atoms_ang": ["C 0.765 -2.064 6.434", "C 0.049 0.873 6.656", "C 2.517 -3.742 7.273", "C 1.237 -1.181 7.560", "C 3.767 -5.689 8.436", "C 2.522 -3.022 8.661", "C 5.034 -7.584 9.462", "C 3.772 -4.932 9.755", "C 6.285 -9.485 10.539", "C 5.035 -6.827 10.811", "C 7.549 -11.379 11.614", "C 6.287 -8.725 11.883", "C 8.807 -13.277 12.688", "C 7.548 -10.621 12.956", "C 10.065 -15.173 13.761", "C 8.807 -12.518 14.029", "C 11.323 -17.070 14.833", "C 10.065 -14.415 15.102", "C 12.581 -18.967 15.906", "C 11.323 -16.311 16.175", "C 13.839 -20.863 16.979", "C 12.581 -18.208 17.247", "C 15.100 -22.759 18.052", "C 13.839 -20.106 18.321", "C 16.353 -24.658 19.124", "C 15.103 -21.999 19.396", "C 17.615 -26.553 20.180", "C 16.354 -23.900 20.473", "C 18.866 -28.462 21.274", "C 17.620 -25.796 21.499", "C 20.151 -30.304 22.375", "C 18.870 -27.742 22.662", "C 21.338 -32.357 23.279", "C 20.622 -29.421 23.501", "C 4.270 -2.028 6.433", "C 2.457 0.835 6.649", "C 5.021 -3.937 7.230", "C 3.799 -1.096 7.539", "C 6.299 -5.697 8.334", "C 5.023 -3.041 8.694", "C 7.544 -7.591 9.472", "C 6.293 -4.930 9.711", "C 8.812 -9.484 10.537", "C 7.545 -6.827 10.814", "C 10.063 -11.381 11.616", "C 8.810 -8.724 11.881", "C 11.323 -13.277 12.688", "C 10.065 -10.621 12.956", "C 12.581 -15.173 13.761", "C 11.323 -12.518 14.029", "C 13.839 -17.070 14.833", "C 12.581 -14.415 15.102", "C 15.097 -18.967 15.906", "C 13.839 -16.311 16.175", "C 16.355 -20.863 16.979", "C 15.097 -18.208 17.247", "C 17.610 -22.760 18.054", "C 16.356 -20.104 18.319", "C 18.875 -24.658 19.121", "C 17.608 -22.001 19.398", "C 20.127 -26.554 20.224", "C 18.876 -23.893 20.463", "C 21.396 -28.444 21.241", "C 20.121 -25.787 21.601", "C 22.620 -30.389 22.396", "C 21.398 -27.547 22.705", "C 23.963 -32.319 23.287", "C 22.149 -29.456 23.502"]}}, "notes_on_the_results": {"doubts": ["From either of two starts, a single point for PBEsol's value kept under half the moments of the state that it repeats, so it may be another magnetic state's."]}, "run_times": ["r²SCAN relaxation of the crystal, in VASP (2 atoms): 60 s on 16 vCPUs (AMD EPYC).", "a search of cuts and their faces on the learned potential PET-MAD (34 atoms): 225 s on 16 vCPUs (Intel Xeon).", "r²SCAN relaxation of a slab, in VASP, 8 runs (34 to 68 atoms): 974 to 3,940 s each on 32 vCPUs (AMD EPYC).", "r²SCAN trial of moments, in VASP (34 atoms): 361 s on 32 vCPUs (AMD EPYC).", "r²SCAN relaxation of a slab, from a shake, in VASP, 2 runs (34 to 68 atoms): 1,801 to 2,989 s each on 32 vCPUs (AMD EPYC, Intel Xeon).", "r²SCAN single point of a slab, in VASP, 9 runs (34 to 68 atoms): 93 to 1,567 s each on 32 vCPUs (AMD EPYC, Intel Xeon).", "r²SCAN single point of the closed cell, in VASP, 2 runs (34 atoms): 36 to 127 s each on 32 vCPUs (AMD EPYC).", "r²SCAN single point of a partly opened cut, in VASP, 11 runs (34 atoms): 171 to 991 s each on 32 vCPUs (AMD EPYC, Intel Xeon).", "PBEsol relaxation of the crystal, in VASP (2 atoms): 18 s on 16 vCPUs (AMD EPYC).", "PBEsol single point of the closed cell, in VASP (34 atoms): 64 s on 32 vCPUs (Intel Xeon).", "PBEsol single point of a slab, in VASP, 5 runs (34 to 68 atoms): 125 to 818 s each on 32 vCPUs (AMD EPYC).", "PBEsol single point of a partly opened cut, in VASP (34 atoms): 107 s on 32 vCPUs (Intel Xeon).", "r²SCAN+rVV10 single point of the closed cell, in VASP (34 atoms): 118 s on 32 vCPUs (AMD EPYC).", "r²SCAN+rVV10 single point of a slab, in VASP, 4 runs (34 to 68 atoms): 310 to 1,020 s each on 32 vCPUs (AMD EPYC, Intel Xeon).", "r²SCAN+rVV10 single point of a partly opened cut, in VASP (34 atoms): 222 s on 32 vCPUs (AMD EPYC).", "HSE06 single point of the closed cell, in VASP (34 atoms): 1,380 s on 32 vCPUs (AMD EPYC).", "HSE06 single point of a slab, in VASP, 3 runs (34 to 68 atoms): 2,165 to 3,129 s each on 32 vCPUs (AMD EPYC, Intel Xeon).", "a search of faces in a wider cell on the learned potential PET-MAD, 4 runs (68 atoms): 1,209 to 4,592 s each on 16 vCPUs (AMD EPYC).", "r²SCAN phonons and stiffness of the unstrained crystal, in VASP (32 atoms): 606 s on 32 vCPUs (AMD EPYC)."]}